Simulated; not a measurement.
{"material": "Pnma GeS(100) on P6₃/mmc Mg₃BN₃(10-12)", "family": "junctions of semiconductors and insulators", "design": {"substrate": "Mg3BN3", "film": "GeS", "fit": 1}, "method": "One abrupt interface between two stoichiometric slabs in vacuum, at 0 K, with the film strained to the substrate. Indices are on the axes of each space group's standard setting. Each crystal was relaxed beforehand in r²SCAN+rVV10 in VASP. The learned potential PET-MAD ranked its faces and endings, and with D3 chose the arrangement, and but for magnetic metals and some other magnets set the film's thinning and inner displacements and each slab's far face, which DFT holds as they are. r²SCAN+rVV10 in our DFT code (PAW, 480 eV, dipole correction) relaxed up to 6 Å on each side of the interface, and the same atoms of each slab alone, for up to three pairs of endings. The values are those of the pair with the highest work of separation less the cost of its two cuts, which is the potential's less what the bare slabs gain in DFT. That pair's bare substrate is then looked up in a table, made once beforehand, of the slabs that this library's calculations relaxed for the same cut of that face. The lowest in the same cell and on the same k-mesh is taken, unless one on another mesh, or in a smaller cell that tiles this one, is clearly lower. Any with more paired anions is passed over. The table's slab is run as it stands, in this cell and on this k-mesh, and here it's 0.32 J/m² lower than the search's own. So the work of separation, the substrate's bare levels and the dipole are that slab's. The bare film is the search's own, and may not be its lowest. The field that carries the joined cell's band edges to the interface is still fitted with the search's own slab. Band edges are those of the unstrained bulk crystals in HSE06, plus any spin–orbit shift, lined up by the atoms' potentials in each slab's middle, and followed to the interface along any field there. The spin–orbit shifts of GeS are from r²SCAN in VASP.", "check_against_measurements": {"summary": "The valence offsets were compared with published measurements on 103 pairs, whatever face was measured, and the conduction offsets on 40, many of them derived from measured gaps. They were 0.91 and 0.93 eV off (root mean square). Half of the valence offsets were within 0.38 eV, but 19 missed by over 1 eV, and the worst by 3.9 eV. Sorted afterwards, those with a face that is said to be made neutral by a partly filled plane, or with a warning of a field, did no better than predicting no change, and those with a gap of over 6 eV were about 1.2 eV off. The work and the dipole are unchecked. About a fifth of the library was added after this comparison: most of its magnets, ordered alloys and semimetals, every crystal of over 24 atoms, and those with Pr, Nd or a noble gas.", "properties": {"valence offset": {"bar": "missed, with a mean error in a change of 0.92 eV, against a bar of 0.35 and 1.76 for predicting no change", "least_change_taken_as_resolved": "0.95 eV"}, "conduction offset": {"bar": "missed, with a mean error in a change of 0.70 eV, against a bar of 0.35 and 1.42 for predicting no change", "least_change_taken_as_resolved": "0.95 eV"}}}, "warnings": ["Nothing tests how far the two crystals would react in time, or whether this interface could be grown. Other faces, endings or oxygen contents can give very different values."], "caution": "Some of these results are doubtful; see the notes after them.", "substrate": {"formula": "Mg3BN3", "space_group": "P6_3/mmc", "lattice_lengths_A": [3.521, 3.521, 15.99], "face": "(10-12)", "cells_in_the_ending": 1, "outer_planes_before_relaxing": "Mg₂, MgN₃ at 1.0 Å, MgB₂ at 1.5 Å, N₃ at 1.9 Å (the cut goes through a plane of Mg₄, and leaves it partly filled, with Mg₂)", "on_the_relaxed_bare_face": "each element's outermost atom lies at a depth of 0.0 Å for Mg, 0.2 Å for N and 1.0 Å for B", "hse06_gap_eV": 2.58, "r2scan_rvv10_gap_without_spin_orbit_coupling_eV": 1.81, "spin_orbit_coupling_included": false, "bare_ionisation_energy_eV": null, "bare_electron_affinity_eV": null}, "film": {"formula": "GeS", "space_group": "Pnma", "lattice_lengths_A": [10.519, 3.602, 4.409], "face": "(100)", "cells_in_the_ending": 1, "outer_planes_before_relaxing": "GeS, GeS at 2.5 Å", "on_the_relaxed_bare_face": "each element's outermost atom lies at a depth of 0.0 Å for Ge and 0.3 Å for S", "note": "The lattice lengths are the unstrained crystal's, and the bare levels the strained film's.", "hse06_gap_eV": 1.69, "r2scan_rvv10_gap_without_spin_orbit_coupling_eV": 1.3, "spin_orbit_coupling_included": true, "bare_ionisation_energy_eV": 5.08, "bare_electron_affinity_eV": 3.39}, "fit": "4 cells of GeS(100) on 1 of Mg₃BN₃(10-12), with [010] along [1-210], in 60.3 Å² and 178 atoms; the film is strained by −2.2% and −3.0% in the plane and +1.1% along its normal", "values": {"valence_offset_eV": 0.72, "conduction_offset_eV": -0.17, "work_of_separation_J_per_m2": 1.14, "shortest_distance_across_A": 1.9, "interface_dipole_eV": null, "alignment": "straddling (type I), with the lower conduction edge in GeS and the higher valence edge in GeS"}, "standard_errors": {"valence_offset_eV": 0.08, "conduction_offset_eV": 0.08, "interface_dipole_eV": null}, "definitions": {"valence_offset_eV": "The film's valence edge less the substrate's.", "conduction_offset_eV": "The film's conduction edge less the substrate's.", "work_of_separation_J_per_m2": "The energy to part the interface into two relaxed slabs, with the film still strained.", "shortest_distance_across_A": "The shortest distance between an atom of the substrate and one of the film.", "interface_dipole_eV": "How far joining raises the film's levels against the substrate's, from where a common vacuum level puts them.", "standard_errors": "Rough allowances for tied endings, a field in a slab, charge in r²SCAN's bands or a semimetal's gap on the k-mesh. They aren't statistical, and leave out the method's own error."}, "search": ["the learned potential PET-MAD, with D3's dispersion, relaxed 32 placings of 2 pairs of endings, and has a work of separation of 1.48 J/m² for this one, against its own bare slabs", "Mg₃BN₃ ends, before relaxing and in one cell of its face, in Mg₂, MgN₃ at 1.0 Å, MgB₂ at 1.5 Å, N₃ at 1.9 Å (the cut goes through a plane of Mg₄, and leaves it partly filled, with Mg₂)", "GeS ends, before relaxing and in one cell of its face, in GeS, GeS at 2.5 Å"], "other_endings": ["with Mg₃BN₃ ending in N, Mg₂ at 0.8 Å, MgN₂ at 2.0 Å, MgB₂ at 2.5 Å (the cut goes through a plane of MgN₃, and leaves it partly filled, with N), the search's own cells rank 0.47 J/m² behind in the same DFT, and that pair was taken no further"], "bonding": "shortest distance across 1.90 Å (Ge–N, the film's atom first); contacts within 1.17 times their covalent radii and 0.7 Å of both atoms' shortest: Ge–N 3.3 per nm² at 1.90–2.01 Å, S–Mg 8.3 per nm² at 2.65–2.75 Å, Ge–Mg 6.6 per nm² at 2.96–3.01 Å", "structure": {"cell_A": [[3.521, 0.0, 0.0], [0.0, 17.114, 0.0], [0.0, 0.0, 60.48]], "symbols": "Mg Mg N N N Mg B B Mg N N N Mg Mg Mg Mg N N N Mg B B Mg N N N Mg Mg Mg Mg N N N Mg B B Mg N N N Mg Mg Mg Mg N N N Mg B B Mg N N N Mg Mg Mg Mg N N N Mg B B Mg N N N Mg Mg Mg Mg N N N Mg B B Mg N N N Mg Mg Mg Mg N N N Mg B B Mg N N N Mg Mg Ge S S Ge Ge S S Ge Ge S S Ge Ge S S Ge Ge S S Ge Ge S S Ge Ge S S Ge Ge S S Ge Ge S S Ge Ge S S Ge Ge S S Ge Ge S S Ge Ge S S Ge Ge S S Ge Ge S S Ge Ge S S Ge Ge S S Ge Ge S S Ge Ge S S Ge Ge S S Ge", "substrate_atoms": 98, "positions_from_the_learned_potential_A": [[1.79, 5.33, 7.54], [0.04, 7.93, 7.52], [0.97, 11.63, 8.67], [1.79, 3.4, 8.36], [0.04, 6.02, 8.15], [3.32, 16.73, 8.68], [0.49, 10.43, 8.8], [1.7, 2.09, 8.61], [0.03, 4.12, 9.18], [3.19, 14.86, 9.19], [0.13, 9.13, 9.12], [1.59, 0.81, 8.99], [2.78, 12.8, 9.13], [0.1, 7.0, 10.1], [1.43, 14.88, 10.28], [1.91, 9.18, 10.36], [1.82, 12.95, 11.19], [0.06, 4.31, 11.22], [1.85, 7.2, 11.06], [1.72, 0.79, 11.19], [1.76, 11.7, 11.58], [0.01, 3.04, 11.62], [1.82, 5.32, 11.83], [1.73, 16.07, 12.01], [1.77, 10.4, 12.03], [3.48, 1.76, 12.0], [1.79, 14.19, 12.8], [1.76, 7.94, 12.98], [3.52, 16.5, 12.98], [3.52, 10.21, 13.2], [3.52, 14.02, 13.93], [1.76, 5.46, 13.93], [3.52, 8.31, 13.93], [0.0, 2.01, 14.15], [3.52, 12.77, 14.4], [1.76, 4.21, 14.4], [3.52, 6.41, 14.65], [0.0, 0.11, 14.88], [3.52, 11.52, 14.88], [1.76, 2.96, 14.88], [0.0, 15.33, 15.6], [3.52, 9.03, 15.83], [1.76, 0.48, 15.83], [1.76, 11.29, 16.05], [1.76, 15.1, 16.77], [3.52, 6.55, 16.77], [1.76, 9.39, 16.78], [1.76, 3.1, 17.0], [1.76, 13.85, 17.25], [3.52, 5.3, 17.25], [1.76, 7.49, 17.5], [1.76, 1.2, 17.73], [1.76, 12.6, 17.73], [3.52, 4.05, 17.73], [1.76, 16.41, 18.45], [1.76, 10.12, 18.68], [3.52, 1.56, 18.68], [3.52, 12.38, 18.9], [3.52, 16.19, 19.62], [1.76, 7.63, 19.62], [3.52, 10.48, 19.63], [0.0, 4.19, 19.85], [3.52, 14.94, 20.1], [1.76, 6.38, 20.1], [3.52, 8.58, 20.35], [0.0, 2.29, 20.58], [3.52, 13.69, 20.58], [1.76, 5.13, 20.58], [0.0, 0.39, 21.3], [0.0, 11.21, 21.55], [1.76, 2.71, 21.48], [1.76, 13.49, 21.82], [1.76, 0.08, 22.51], [0.0, 8.82, 22.45], [1.76, 11.61, 22.56], [1.76, 5.28, 22.65], [1.76, 15.97, 23.06], [0.0, 7.54, 22.81], [1.76, 9.7, 23.22], [1.76, 3.41, 23.39], [1.76, 14.74, 23.59], [0.0, 6.26, 23.18], [1.76, 1.52, 24.06], [1.76, 12.23, 24.51], [3.52, 3.64, 24.38], [0.0, 14.65, 24.84], [3.52, 1.56, 25.25], [1.77, 9.85, 25.33], [3.52, 12.65, 25.59], [0.0, 6.42, 25.21], [3.52, 0.29, 25.69], [1.76, 8.54, 25.65], [0.0, 10.59, 26.29], [0.0, 4.6, 26.24], [3.52, 16.18, 26.2], [1.76, 7.23, 25.85], [0.01, 2.7, 27.04], [1.76, 5.35, 26.95], [1.77, 11.21, 52.96], [0.01, 9.6, 52.64], [1.77, 11.73, 50.59], [0.0, 13.34, 50.28], [1.77, 9.95, 47.55], [0.01, 11.56, 47.26], [1.77, 13.7, 45.16], [0.01, 12.09, 44.87], [1.77, 11.12, 42.23], [0.01, 9.52, 41.93], [1.77, 11.66, 39.84], [0.01, 13.26, 39.55], [1.77, 9.95, 36.92], [0.01, 11.56, 36.63], [1.77, 13.7, 34.52], [0.01, 12.09, 34.23], [1.76, 11.34, 30.61], [0.0, 9.55, 30.73], [1.77, 11.42, 28.18], [0.0, 13.17, 27.41], [1.77, 6.93, 52.96], [0.01, 5.32, 52.64], [1.77, 7.45, 50.59], [0.0, 9.06, 50.28], [1.77, 5.67, 47.55], [0.01, 7.28, 47.26], [1.77, 9.42, 45.16], [0.01, 7.81, 44.87], [1.77, 6.85, 42.23], [0.01, 5.24, 41.93], [1.77, 7.38, 39.84], [0.01, 8.98, 39.55], [1.77, 5.67, 36.92], [0.01, 7.28, 36.63], [1.77, 9.42, 34.52], [0.01, 7.81, 34.23], [1.76, 6.83, 31.6], [0.01, 5.14, 31.54], [1.77, 7.1, 29.05], [0.01, 8.71, 28.6], [1.77, 2.65, 52.96], [0.01, 1.04, 52.64], [1.77, 3.17, 50.59], [0.0, 4.78, 50.28], [1.77, 1.39, 47.55], [0.01, 3.0, 47.26], [1.77, 5.14, 45.16], [0.01, 3.54, 44.87], [1.77, 2.57, 42.23], [0.01, 0.96, 41.93], [1.77, 3.1, 39.84], [0.01, 4.71, 39.55], [1.77, 1.39, 36.92], [0.01, 3.0, 36.63], [1.77, 5.14, 34.52], [0.01, 3.54, 34.23], [1.77, 2.11, 31.9], [0.01, 0.72, 31.32], [1.77, 2.99, 29.01], [0.0, 4.71, 29.21], [1.77, 15.48, 52.96], [0.01, 13.88, 52.64], [1.77, 16.01, 50.59], [0.0, 0.5, 50.28], [1.77, 14.23, 47.55], [0.01, 15.84, 47.26], [1.77, 0.86, 45.16], [0.01, 16.37, 44.87], [1.77, 15.4, 42.23], [0.01, 13.79, 41.93], [1.77, 15.94, 39.84], [0.01, 0.43, 39.55], [1.77, 14.23, 36.92], [0.01, 15.84, 36.63], [1.77, 0.86, 34.52], [0.01, 16.37, 34.23], [1.77, 15.07, 31.3], [0.01, 13.48, 31.11], [1.77, 15.49, 28.82], [0.01, 16.86, 28.09]], "relaxed_positions_A": [[1.79, 5.33, 7.54], [0.04, 7.93, 7.52], [0.97, 11.63, 8.67], [1.79, 3.4, 8.36], [0.04, 6.02, 8.15], [3.32, 16.73, 8.68], [0.49, 10.43, 8.8], [1.7, 2.09, 8.61], [0.03, 4.12, 9.18], [3.19, 14.86, 9.19], [0.13, 9.13, 9.12], [1.59, 0.81, 8.99], [2.78, 12.8, 9.13], [0.1, 7.0, 10.1], [1.43, 14.88, 10.28], [1.91, 9.18, 10.36], [1.82, 12.95, 11.19], [0.06, 4.31, 11.22], [1.85, 7.2, 11.06], [1.72, 0.79, 11.19], [1.76, 11.7, 11.58], [0.01, 3.04, 11.62], [1.82, 5.32, 11.83], [1.73, 16.07, 12.01], [1.77, 10.4, 12.03], [3.48, 1.76, 12.0], [1.79, 14.19, 12.8], [1.76, 7.94, 12.98], [3.52, 16.5, 12.98], [3.52, 10.21, 13.2], [3.52, 14.02, 13.93], [1.76, 5.46, 13.93], [3.52, 8.31, 13.93], [0.0, 2.01, 14.15], [3.52, 12.77, 14.4], [1.76, 4.21, 14.4], [3.52, 6.41, 14.65], [0.0, 0.11, 14.88], [3.52, 11.52, 14.88], [1.76, 2.96, 14.88], [0.0, 15.33, 15.6], [3.52, 9.03, 15.83], [1.76, 0.48, 15.83], [1.76, 11.29, 16.05], [1.76, 15.1, 16.77], [3.52, 6.55, 16.77], [1.76, 9.39, 16.78], [1.76, 3.1, 17.0], [1.76, 13.85, 17.25], [3.52, 5.3, 17.25], [1.76, 7.49, 17.5], [1.76, 1.2, 17.73], [1.76, 12.6, 17.73], [3.52, 4.05, 17.73], [1.76, 16.41, 18.45], [1.76, 10.12, 18.68], [3.52, 1.56, 18.68], [3.52, 12.38, 18.9], [3.52, 16.19, 19.62], [1.76, 7.63, 19.62], [3.52, 10.48, 19.63], [0.0, 4.19, 19.85], [3.52, 14.94, 20.1], [1.76, 6.38, 20.1], [3.52, 8.58, 20.35], [0.0, 2.29, 20.58], [3.52, 13.69, 20.58], [1.76, 5.13, 20.58], [0.0, 0.39, 21.3], [0.0, 11.21, 21.55], [1.76, 2.72, 21.48], [1.76, 13.5, 21.82], [1.76, 0.09, 22.52], [0.0, 8.83, 22.46], [1.76, 11.62, 22.57], [1.76, 5.3, 22.64], [1.76, 15.98, 23.06], [0.0, 7.54, 22.82], [1.76, 9.7, 23.23], [1.76, 3.42, 23.39], [1.76, 14.74, 23.58], [0.0, 6.26, 23.18], [1.76, 1.52, 24.07], [1.76, 12.23, 24.52], [3.52, 3.66, 24.38], [0.0, 14.65, 24.82], [3.52, 1.57, 25.25], [1.76, 9.87, 25.35], [3.52, 12.66, 25.61], [0.0, 6.45, 25.22], [3.52, 0.3, 25.69], [1.76, 8.55, 25.66], [0.0, 10.6, 26.32], [0.0, 4.62, 26.24], [3.52, 16.18, 26.19], [1.76, 7.24, 25.86], [0.0, 2.71, 27.04], [1.76, 5.36, 26.96], [1.76, 11.24, 52.91], [0.0, 9.64, 52.58], [1.76, 11.77, 50.53], [-0.0, 13.37, 50.23], [1.76, 9.99, 47.5], [0.01, 11.6, 47.21], [1.77, 13.74, 45.11], [0.01, 12.13, 44.82], [1.77, 11.16, 42.18], [0.0, 9.55, 41.88], [1.76, 11.7, 39.79], [0.0, 13.3, 39.49], [1.76, 9.99, 36.87], [0.01, 11.6, 36.58], [1.77, 13.74, 34.47], [0.01, 12.13, 34.18], [1.77, 11.32, 30.67], [0.01, 9.55, 30.78], [1.76, 11.46, 28.23], [0.0, 13.19, 27.44], [1.76, 6.97, 52.91], [0.0, 5.36, 52.58], [1.76, 7.49, 50.53], [-0.0, 9.1, 50.23], [1.76, 5.71, 47.5], [0.01, 7.32, 47.21], [1.77, 9.46, 45.11], [0.01, 7.85, 44.82], [1.77, 6.88, 42.18], [0.0, 5.28, 41.88], [1.76, 7.42, 39.79], [0.0, 9.02, 39.49], [1.76, 5.71, 36.87], [0.01, 7.32, 36.58], [1.77, 9.46, 34.47], [0.01, 7.85, 34.18], [1.77, 6.8, 31.62], [0.0, 5.13, 31.56], [1.77, 7.1, 29.09], [0.01, 8.69, 28.65], [1.76, 2.69, 52.91], [0.0, 1.08, 52.58], [1.76, 3.21, 50.53], [-0.0, 4.82, 50.23], [1.76, 1.43, 47.5], [0.01, 3.04, 47.21], [1.77, 5.18, 45.11], [0.01, 3.57, 44.82], [1.77, 2.61, 42.18], [0.0, 1.0, 41.88], [1.76, 3.14, 39.79], [0.0, 4.74, 39.49], [1.76, 1.43, 36.87], [0.01, 3.04, 36.58], [1.77, 5.18, 34.47], [0.01, 3.57, 34.18], [1.77, 2.06, 31.94], [0.0, 0.68, 31.32], [1.76, 3.0, 29.01], [0.0, 4.71, 29.24], [1.76, 15.52, 52.91], [0.0, 13.92, 52.58], [1.76, 16.05, 50.53], [-0.0, 0.54, 50.23], [1.76, 14.27, 47.5], [0.01, 15.88, 47.21], [1.77, 0.9, 45.11], [0.01, 16.41, 44.82], [1.77, 15.44, 42.18], [0.0, 13.83, 41.88], [1.76, 15.97, 39.79], [0.0, 0.47, 39.49], [1.76, 14.27, 36.87], [0.01, 15.88, 36.58], [1.77, 0.9, 34.47], [0.01, 16.41, 34.18], [1.77, 15.1, 31.31], [0.01, 13.52, 31.14], [1.77, 15.5, 28.83], [0.01, 16.87, 28.07]], "largest_force_eV_per_A": 0.028}, "notes_on_the_results": {"warnings": ["The slab of Mg₃BN₃ carries a field, by which its levels are put 0.50 eV lower at the interface than in its middle. The values are less sure for that.", "Alone, the slab of Mg₃BN₃ has states deep in its gap, as a face that isn't fully reconstructed does. Its bare levels, the dipole and the work may therefore be far from a real surface's, and so may the line-up where the crystals hardly bond.", "The joined cell has next to no gap in r²SCAN, so the offsets depend on how the states there are filled.", "The joined cell has rearranged, moving an atom of Ge in GeS by 1.4 Å, and another search could end elsewhere.", "Alone, the slab of Mg₃BN₃ has rearranged, moving an atom of N by 1.9 Å. Its bare levels are that slab's, and the work is measured against it.", "The method joins the film to the table's slab again only where under 0.5 J/m² of work is left, so this joined cell is the search's own, and may not be the lowest. A lower one would have a higher work, and could have another line-up and dipole.", "The comparison with measurements had each search's own bare slabs and joined cell, so it doesn't test a work that is found this way."], "why_null": "Values of bare_ionisation_energy_eV, bare_electron_affinity_eV and interface_dipole_eV that aren't known to be sound are left out."}, "run_times": ["structure search with the learned potential PET-MAD and D3 (178 atoms): 414 s on 16 vCPUs (Intel Xeon).", "r²SCAN+rVV10 potentials and edges of a bulk crystal in our DFT code, 2 runs (8 to 14 atoms): 5 to 6 s each on 16 vCPUs (AMD EPYC, Intel Xeon).", "HSE06 band edges of a bulk crystal in our DFT code, 2 runs (8 to 14 atoms): 6 to 7 s each on 16 vCPUs (AMD EPYC).", "r²SCAN+rVV10 relaxation of a slab in our DFT code, 5 runs (80 to 178 atoms): 122 to 1,682 s each on 16 vCPUs (Intel Xeon).", "r²SCAN+rVV10 single point of a slab in our DFT code, 5 runs (80 to 178 atoms): 88 to 424 s each on 16 vCPUs (Intel Xeon).", "r²SCAN+rVV10 single point of the table's slab in our DFT code (98 atoms): 99 s on 16 vCPUs (Intel Xeon).", "HSE06 band edges of Mg₃BN₃, at listed points and over the zone, in our DFT code (14 atoms): 11 s on 16 vCPUs (Intel Xeon).", "HSE06 band edges of GeS, at listed points and over the zone, in our DFT code (8 atoms): 12 s on 16 vCPUs (AMD EPYC)."]}